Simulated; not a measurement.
{"formula": "Ra6S5", "space_group": "C2/m", "property": "Bader charges", "method": {"name": "r²SCAN+rVV10, with Bader's analysis of the density", "program": "our DFT code", "known_error": "In our tests on over 100 crystals, our DFT code's and VASP's mean charges of an element differed by 0.01 e in the median, and by about 0.3 e at most, in perchlorates, where our DFT code's match a calculation with all the electrons."}, "notes": ["A Bader charge is not an oxidation state: in a salt it's usually smaller, and in an alloy it also counts how the atoms share the space.", "Our own script averages the atoms' charges, and gives any maximum of the density on a bond between two like atoms of a non-metal or metalloid to those atoms.", "Electrons between the atoms, as in an electride, count as an atom's unless the density has a maximum there.", "The values leave out spin–orbit coupling.", "The remaining notes are on the crystal's structure and ground state.", "Nearly all the compounds of Ra from which the hull is built are copies of like elements' compounds, so a missing competing phase is likelier than usual."], "values": {"mean_charges_e": {"Ra": 1.36, "S": -1.52}, "mean_basin_volumes_Å3": {"Ra": 36.6, "S": 39.2}, "electrons_outside_the_atoms_per_formula_unit": 0.59}, "structure": {"cell": {"a": 8.084, "b": 13.996, "c": 8.085, "beta": 109.48}, "sites": [["Ra", "4i", 0.2483, 0, 0.7519], ["Ra", "8j", 0.2511, 0.3323, 0.7505], ["S", "2a", 0, 0, 0], ["S", "4g", 0, 0.3325, 0], ["S", "4h", 0, 0.1664, 0.5]], "relaxed_in": "r²SCAN+rVV10", "starting_structure": "a guess, made by putting other elements into another crystal's structure, with its cell estimated from like compounds, by learned potentials and a fit to DFT's volumes"}, "ground_state": {"method": "r²SCAN+rVV10", "program": "our DFT code", "energy_above_hull_meV_per_atom": 47, "magnetic_order": "none"}, "notes_on_the_results": {"notes": ["The density has maxima away from the nuclei, whose 0.59 electrons per formula unit belong to no atom.", "The basins leave out 4% of the cell, where the density is under 0.001 electrons per bohr³ or belongs to no atom."]}, "run_times": {"this_property": ["Our DFT code, r²SCAN+rVV10 single point with Bader charges (11 atoms, 6×6×6 k-mesh): 42 s on 16 vCPUs (Intel Xeon)."]}}